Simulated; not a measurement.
{"formula": "YPd2", "space_group": "P6/mmm", "property": "orbital make-up of the electronic states", "method": {"name": "r²SCAN, with Löwdin's projections of the states", "program": "our DFT code", "known_error": "In our tests on 61 crystals, our DFT code and VASP agreed within 0.05 eV on a centre and 1 point on a share nine times in ten, but another choice of orbitals often changes a share by 10 to 60% of itself, and typically moves a centre by 0.1 eV, or by 0.3 for an early metal's d and 0.7 for a metal's p."}, "notes": ["Our DFT code projects the states on free atoms' orbitals, made orthogonal by Löwdin's method, and our own script averages over energy, so counts and shares are approximate.", "A shell's centre is the mean energy of the middle 80% of its filled states, over all its element's atoms, and its marks are the means around their 10% and 90% points. Its count includes its share of the bonds, so a formally empty shell has one too.", "Energies are from the Fermi level, and states are counted down to −12 eV, or −17 for Y 4d. A shell may have gaps between its marks, so its centre is a mean and needn't be a level. Weight in a distant band can pull a mark far out, and the centre too.", "Densities of states are of both spins, and are converged to about 5%, except beside narrow peaks and in dips. Those at the Fermi level are averaged over about 0.1 eV, so beside a steep edge they take in its tail.", "The rest of the states lies in shells that aren't named, such as most elements' outer s, or in no orbital, as between the atoms. Most metals' empty p shells aren't projected on, so their neighbours' counts and shares take in part of that weight.", "The d shell of Y is wide enough to take in part of the neighbours' states, so its weight in the filled states and at the Fermi level can be too high."], "caution": "The crystal's structure or ground state is in some doubt; see the notes after the results.", "values": {"filled_shells": {"Y 4d": {"electrons_per_atom": 1.8, "centre_eV": -2.67, "lower_mark_eV": -4.4, "upper_mark_eV": -0.7}, "Pd 4d": {"electrons_per_atom": 9.4, "centre_eV": -2.96, "lower_mark_eV": -4.4, "upper_mark_eV": -1.4}}, "states_at_the_fermi_level_per_eV_per_atom": 0.48, "mean_states_per_eV_per_atom_in_ranges_from_the_fermi_level": {"−1.5 to 0 eV": 0.66, "−0.3 to 0 eV": 0.62, "0 to 0.3 eV": 0.5, "0 to 1.5 eV": 0.62}, "shares_at_the_fermi_level_percent": {"Pd 4d": 43, "Y 4d": 31, "the rest": 27}, "states_at_the_fermi_level_per_eV_per_atom_of_its_element": {"Y 4d": 0.44, "Pd 4d": 0.31}}, "structure": {"cell": {"a": 4.457, "c": 3.509}, "sites": [["Y", "1a", 0, 0, 0], ["Pd", "2d", "1/3", "2/3", 0.5]], "relaxed_in": "r²SCAN", "starting_structure": "a guess, made by putting other elements into a known structure and scaling its cell"}, "ground_state": {"method": "r²SCAN", "program": "our DFT code", "energy_above_hull_meV_per_atom": 170, "magnetic_order": "none"}, "notes_on_the_results": {"notes": ["Within 1.5 eV of the Fermi level the density of states, per eV and atom and averaged over about 0.1 eV, is highest (2.10) at the lower end of that range. Within 1.5 eV of the Fermi level it is lowest (0.15) at −0.60 eV.", "The remaining notes are on the crystal's structure and ground state.", "The crystal's relaxation moved far from the starting structure.", "Another structure of this formula, one built by analogy with a form of YPt₂, in space group Fd-3m, lies 63 meV per atom below the crystal."]}, "run_times": {"this_property": ["Our DFT code, r²SCAN single point with density of states (3 atoms, 810 k-points, 5,491-point k-mesh for the density of states): 14 s on 4 vCPUs (AMD EPYC)."]}}